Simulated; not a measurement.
{"material": "P-6m2 NbN(10-10) on R-3m NaInSe₂(10-14)", "family": "metals on semiconductors and insulators", "design": {"substrate": "NaInSe2", "film": "NbN P-6m2", "fit": 1}, "method": "One abrupt interface between two stoichiometric slabs in vacuum, at 0 K, with the film strained to the substrate. Each crystal was relaxed beforehand in r²SCAN+rVV10 in VASP. The learned potential PET-MAD ranked its faces and endings, and with D3 chose the arrangement, and but for a ferromagnet set the film's thinning and inner displacements and each slab's far face, which DFT holds as they are. r²SCAN+rVV10 in our DFT code (PAW, 480 eV, dipole correction) relaxed up to 6 Å on each side of the interface, and the same atoms of each slab alone, for up to three pairs of endings. The values are those of the pair with the highest work of separation less what its two cuts cost in the potential. Band edges are those of the unstrained bulk crystals in HSE06, plus any spin–orbit shift from r²SCAN in VASP, lined up by the atoms' potentials in each slab's middle, and followed to the interface along any field there.", "check_against_measurements": {"summary": "The barriers were compared with published measurements on 249 pairs, whatever face was measured and with a pair's two barriers related by its measured gap, and were 0.45 eV off for electrons and 0.53 for holes (root mean square), with the largest misses on wide gaps. Their differences between two substrates under one metal beat predicting none, though for electrons only narrowly without the gaps of over 5 eV, but those between two metals on one substrate didn't: they were 0.44 eV off against 0.38, though 70% of those measured at 0.2 eV or more had the right sign. The works were compared with those of 62 pairs, mostly from liquid drops on ceramics or glass and then raised by 28% (the median by which the solid metals' calculated surface energies exceed their liquids' measured surface tensions), and were 0.76 J/m² too high on average, most of all on nitrides, SiC and diamond, and their differences were worse than predicting none (1.04 against 0.54 J/m²). The dipole is unchecked. Where two metals' barriers were calculated to differ by 0.65 eV or more, the measured difference was typically a third of that, so a ranking of metals is the calculation's, and may not hold in real contacts. The 25 electron barriers that were calculated at 0.6 eV or less, with 1.5 eV or more for holes, were 0.5 eV too low on average. About a fifth of the library was added after this comparison: most of its magnets, ordered alloys and semimetals, every crystal of over 24 atoms, and those with Pr, Nd or a noble gas. Eleven electron barriers with those metals, seven of them Cr's, were then 0.77 eV off, or 0.43 without Cr on BN, which was 2.2 eV too low. Three more were stopped unfinished.", "properties": {"electron barrier": {"bar": "missed, with an error in a change of substrate of 0.63 eV, against a bar of 0.40 and 1.31 for predicting no change", "least_change_taken_as_resolved": "0.65 eV"}, "hole barrier": {"bar": "missed, with an error in a change of substrate of 0.80 eV, against a bar of 0.40 and 1.71 for predicting no change", "least_change_taken_as_resolved": "0.8 eV"}}, "failed": {"a barrier's change between two metals on one substrate": "an error of 0.44 eV, against a bar of 0.40 and 0.38 for predicting no change", "work of separation": "an error in a change of 1.04 J/m², against a bar of 0.45 and 0.54 for predicting no change"}}, "warnings": ["Nothing tests whether the two crystals would react, or whether this interface could be grown. Other faces, endings or oxygen contents can give very different values."], "caution": "Some of these results are doubtful; see the notes after them.", "substrate": {"formula": "NaInSe2", "space_group": "R-3m", "lattice_lengths_A": [3.979, 3.979, 20.692], "face": "(10-14)", "cells_in_the_ending": 1, "outer_planes_before_relaxing": "NaInSe₂, NaInSe₂ at 3.0 Å", "hse06_gap_eV": 1.78, "spin_orbit_coupling_included": true, "bare_ionisation_energy_eV": 5.62, "bare_electron_affinity_eV": 3.83}, "film": {"formula": "NbN", "space_group": "P-6m2", "lattice_lengths_A": [2.948, 2.948, 2.873], "face": "(10-10)", "cells_in_the_ending": 1, "outer_planes_before_relaxing": "N, Nb at 0.9 Å, N at 2.6 Å", "bare_work_function_eV": 5.64}, "fit": "4 cells of NbN(10-10) on 1 of NaInSe₂(10-14), with [1-213] along [1-210], in 33.0 Å² and 72 atoms; the film is strained by +1.1% and −3.7% in the plane and +0.8% along its normal", "values": {"electron_barrier_eV": 1.17, "hole_barrier_eV": 0.61, "work_of_separation_J_per_m2": 0.41, "shortest_distance_across_A": 3.24, "interface_dipole_eV": 0.64}, "standard_errors": {}, "definitions": {"electron_barrier_eV": "The substrate's conduction edge less the Fermi level.", "hole_barrier_eV": "The Fermi level less the substrate's valence edge.", "work_of_separation_J_per_m2": "The energy to part the interface into two relaxed slabs, with the film still strained.", "shortest_distance_across_A": "The shortest distance between an atom of the substrate and one of the film.", "interface_dipole_eV": "How far joining raises the film's levels against the substrate's, from where a common vacuum level puts them."}, "search": ["the learned potential PET-MAD, with D3's dispersion, relaxed 32 placings, and has a work of separation of 0.49 J/m² for this one", "NaInSe₂ ends, before relaxing and in one cell of its face, in NaInSe₂, NaInSe₂ at 3.0 Å", "NbN ends, before relaxing and in one cell of its face, in N, Nb at 0.9 Å, N at 2.6 Å"], "other_endings": [], "bonding": "shortest distance across 3.24 Å (Nb–Se, the film's atom first); contacts within 1.17 times their covalent radii and 0.7 Å of both atoms' shortest: Nb–Se 3.0 per nm² at 3.24 Å, Nb–Na 3.0 per nm² at 3.47 Å", "structure": {"cell_A": [[3.979, 0.0, 0.0], [0.0, 8.288, 0.0], [0.0, 0.0, 48.0]], "symbols": "Se Na In Se Se Na In Se Se Na In Se Se Na In Se Se Na In Se Se Na In Se Se Na In Se Se Na In Se Nb N Nb N Nb N Nb N Nb N Nb N Nb N Nb N Nb N Nb N Nb N Nb N Nb N Nb N Nb N Nb N Nb N Nb N Nb N Nb N", "substrate_atoms": 32, "positions_from_the_learned_potential_A": [[0.01, 5.41, 6.9], [2.0, 3.14, 7.11], [1.99, 7.16, 7.4], [3.98, 0.83, 7.23], [1.99, 7.31, 10.05], [0.0, 5.08, 9.93], [0.0, 0.97, 9.99], [1.99, 2.87, 10.1], [0.0, 0.95, 12.78], [1.99, 7.02, 12.88], [1.99, 2.88, 12.88], [3.98, 4.8, 12.98], [1.99, 2.87, 15.65], [0.0, 0.64, 15.74], [0.0, 4.79, 15.74], [1.99, 6.71, 15.84], [0.0, 4.78, 18.51], [1.99, 2.56, 18.61], [1.99, 6.7, 18.61], [3.98, 0.34, 18.71], [1.99, 6.69, 21.38], [0.0, 4.47, 21.48], [0.0, 0.32, 21.48], [1.99, 2.25, 21.58], [3.98, 0.34, 24.28], [1.99, 6.43, 24.4], [1.99, 2.24, 24.36], [0.0, 4.19, 24.3], [1.98, 2.39, 27.1], [3.97, 0.13, 27.36], [3.98, 4.33, 26.94], [1.99, 6.09, 27.35], [0.01, 8.28, 41.1], [0.01, 2.06, 40.22], [3.0, 1.02, 38.54], [3.0, 3.09, 37.66], [0.01, 8.27, 35.95], [0.02, 2.05, 35.08], [3.0, 1.01, 33.38], [3.0, 3.09, 32.52], [2.01, 2.05, 30.74], [0.02, 2.04, 30.12], [0.01, 4.13, 41.1], [0.01, 6.2, 40.22], [3.0, 5.16, 38.54], [3.0, 7.24, 37.66], [0.01, 4.12, 35.95], [0.02, 6.2, 35.08], [3.0, 5.16, 33.37], [3.0, 7.23, 32.51], [2.01, 6.19, 30.69], [0.01, 6.2, 30.13], [2.0, 2.06, 41.1], [2.0, 4.13, 40.22], [1.01, 3.09, 38.54], [1.01, 5.16, 37.66], [2.0, 2.05, 35.95], [2.01, 4.12, 35.08], [1.01, 3.09, 33.38], [1.01, 5.16, 32.51], [0.01, 4.12, 30.79], [2.0, 4.1, 30.13], [2.0, 6.21, 41.1], [2.0, 8.27, 40.22], [1.01, 7.24, 38.54], [1.01, 1.02, 37.66], [2.0, 6.2, 35.95], [2.01, 8.27, 35.08], [1.01, 7.23, 33.37], [1.02, 1.02, 32.52], [0.02, 8.27, 30.81], [2.01, 8.28, 30.11]], "relaxed_positions_A": [[0.01, 5.41, 6.9], [2.0, 3.14, 7.11], [1.99, 7.16, 7.4], [3.98, 0.83, 7.23], [1.99, 7.31, 10.05], [0.0, 5.08, 9.93], [0.0, 0.97, 9.99], [1.99, 2.87, 10.1], [0.0, 0.95, 12.78], [1.99, 7.02, 12.88], [1.99, 2.88, 12.88], [3.98, 4.8, 12.98], [1.99, 2.87, 15.65], [0.0, 0.64, 15.74], [0.0, 4.79, 15.74], [1.99, 6.71, 15.84], [0.0, 4.78, 18.51], [1.99, 2.56, 18.61], [1.99, 6.7, 18.61], [3.98, 0.34, 18.71], [1.99, 6.69, 21.38], [0.0, 4.47, 21.48], [0.0, 0.32, 21.48], [1.99, 2.25, 21.58], [3.98, 0.35, 24.29], [1.99, 6.45, 24.42], [1.99, 2.25, 24.35], [0.0, 4.22, 24.3], [1.99, 2.41, 27.1], [3.98, 0.15, 27.38], [3.98, 4.33, 26.94], [1.99, 6.09, 27.45], [0.01, 8.24, 41.15], [0.01, 2.02, 40.27], [3.0, 0.98, 38.59], [2.99, 3.05, 37.71], [0.01, 8.23, 36.01], [0.02, 2.01, 35.14], [3.0, 0.98, 33.42], [3.0, 3.05, 32.56], [2.01, 2.01, 30.77], [0.01, 2.0, 30.17], [0.01, 4.1, 41.15], [0.01, 6.16, 40.27], [3.0, 5.13, 38.59], [2.99, 7.2, 37.71], [0.01, 4.09, 36.01], [0.02, 6.16, 35.14], [3.0, 5.12, 33.41], [3.0, 7.2, 32.55], [2.0, 6.15, 30.68], [0.02, 6.16, 30.17], [2.0, 2.02, 41.15], [2.0, 4.09, 40.27], [1.01, 3.05, 38.59], [1.01, 5.12, 37.71], [2.0, 2.01, 36.01], [2.01, 4.09, 35.14], [1.01, 3.05, 33.42], [1.0, 5.11, 32.55], [0.01, 4.08, 30.83], [2.0, 4.06, 30.18], [2.0, 6.17, 41.15], [2.0, 8.23, 40.27], [1.01, 7.2, 38.59], [1.01, 0.98, 37.71], [2.0, 6.16, 36.01], [2.01, 8.23, 35.14], [1.01, 7.19, 33.41], [1.01, 0.97, 32.56], [0.02, 8.23, 30.84], [2.01, 8.25, 30.15]], "largest_force_eV_per_A": 0.079}, "notes_on_the_results": {"known_limit": "Against measurements of liquid metals on crystals with a gap, this method's works of separation did worse than predicting no change. They are those of ideal, clean faces, and can be many times the measured ones, above all on diamond, SiC and nitrides. Our DFT code often warns that a k-mesh, which is shifted off Γ, lacks the crystal's symmetry. For 107 bulk crystals with that warning, the HSE06 gaps were within 0.1 eV of VASP's. Its effect on the slabs is untested. "}, "run_times": ["structure search with the learned potential PET-MAD and D3 (72 atoms): 80 s on 16 vCPUs (AMD EPYC).", "r²SCAN+rVV10 potentials and edges of a bulk crystal in our DFT code (4 atoms): 10 s on 16 vCPUs (AMD EPYC).", "HSE06 band edges of a bulk crystal in our DFT code (4 atoms): 7 s on 16 vCPUs (AMD EPYC).", "r²SCAN+rVV10 relaxation of a slab in our DFT code, 3 runs (32 to 72 atoms): 28 to 102 s each on 16 vCPUs (AMD EPYC).", "r²SCAN+rVV10 single point of a slab in our DFT code, 3 runs (32 to 72 atoms): 12 to 88 s each on 16 vCPUs (AMD EPYC)."]}